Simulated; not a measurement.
{"formula": "MnPd4Au", "space_group": "Cmmm", "property": "orbital make-up of the electronic states", "method": {"name": "r²SCAN, with Löwdin's projections of the states", "program": "our DFT code", "known_error": "In our tests on 61 crystals, our DFT code and VASP agreed within 0.05 eV on a centre and 1 point on a share nine times in ten, but another choice of orbitals often changes a share by 10 to 60% of itself, and typically moves a centre by 0.1 eV, or by 0.3 for an early metal's d and 0.7 for a metal's p."}, "notes": ["Our DFT code projects the states on free atoms' orbitals, made orthogonal by Löwdin's method, and our own script averages over energy, so counts and shares are approximate.", "A shell's centre is the mean energy of the middle 80% of its filled states, over all its element's atoms, and its marks are the means around their 10% and 90% points. Its count includes its share of the bonds, so a formally empty shell has one too.", "Energies are from the Fermi level, and states are counted down to −12 eV. A shell may have gaps between its marks, so its centre is a mean and needn't be a level. Weight in a distant band can pull a mark far out, and the centre too.", "Densities of states are of both spins, and are converged to about 5%, except beside narrow peaks and in dips. Those at the Fermi level are averaged over about 0.1 eV, so beside a steep edge they take in its tail.", "The rest of the states lies in shells that aren't named, such as most elements' outer s, or in no orbital, as between the atoms. Most metals' empty p shells aren't projected on, so their neighbours' counts and shares take in part of that weight.", "These states are calculated without spin–orbit coupling, which would split Au 5d.", "The remaining notes are on the crystal's structure and ground state.", "r²SCAN can give a metal moments that are too large, or that the real one lacks, and can choose the wrong order."], "values": {"filled_shells": {"Mn 3d": {"electrons_per_atom": 5.4, "centre_eV": -3.03, "lower_mark_eV": -5.0, "upper_mark_eV": -1.3}, "Pd 4d": {"electrons_per_atom": 9.4, "centre_eV": -2.41, "lower_mark_eV": -4.6, "upper_mark_eV": -0.6}, "Au 5d": {"electrons_per_atom": 9.7, "centre_eV": -4.52, "lower_mark_eV": -5.6, "upper_mark_eV": -1.7}}, "states_at_the_fermi_level_per_eV_per_atom": 0.59, "mean_states_per_eV_per_atom_in_ranges_from_the_fermi_level": {"−1.5 to 0 eV": 1.5, "−0.3 to 0 eV": 0.88, "0 to 0.3 eV": 0.42, "0 to 1.5 eV": 0.33}, "shares_at_the_fermi_level_percent": {"Pd 4d": 75, "Au 5d": 4, "Mn 3d": 4, "the rest": 17}, "states_at_the_fermi_level_per_eV_per_atom_of_its_element": {"Mn 3d": 0.12, "Pd 4d": 0.66, "Au 5d": 0.16}}, "structure": {"cell": {"a": 3.947, "b": 11.729, "c": 3.967}, "sites": [["Mn", "2a", 0, 0, 0], ["Pd", "4i", 0, 0.3347, 0], ["Pd", "4j", 0, 0.167, 0.5], ["Au", "2c", 0.5, 0, 0.5]], "relaxed_in": "r²SCAN", "starting_structure": "a guess, made by putting other elements into another crystal's structure, and relaxing or resizing it with learned potentials"}, "ground_state": {"method": "r²SCAN", "program": "our DFT code", "energy_above_hull_meV_per_atom": 4, "magnetic_order": "antiferromagnetic"}, "notes_on_the_results": {"notes": ["Within 1.5 eV of the Fermi level the density of states, per eV and atom and averaged over about 0.1 eV, is highest (1.91) at −1.10 eV. Within 1.5 eV of the Fermi level it is lowest (0.26) at +1.10 eV."]}, "run_times": {"this_property": ["Our DFT code, r²SCAN single point with density of states (12 atoms, 500 k-points, 2,916-point k-mesh for the density of states, spin-polarised): 74 s on 16 vCPUs (AMD EPYC)."]}}